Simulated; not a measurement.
{"material": "Ia-3 La₂O₃(110) on P2₁/c Pb₂O₃(100)", "family": "junctions of semiconductors and insulators", "design": {"substrate": "Pb2O3", "film": "La2O3 Ia-3", "fit": 1}, "method": "One abrupt interface between two stoichiometric slabs in vacuum, at 0 K, with the film strained to the substrate. Indices are on the axes of each space group's standard setting. Each crystal was relaxed beforehand in r²SCAN+rVV10 in VASP. The learned potential PET-MAD ranked its faces and endings, and with D3 chose the arrangement, and but for magnetic metals and some other magnets set the film's thinning and inner displacements and each slab's far face, which DFT holds as they are. r²SCAN+rVV10 in our DFT code (PAW, 480 eV, dipole correction) relaxed up to 6 Å on each side of the interface, and the same atoms of each slab alone, for up to three pairs of endings. The values are those of the pair with the highest work of separation less the cost of its two cuts, which is the potential's less what the bare slabs gain in DFT. Band edges are those of the unstrained bulk crystals in HSE06, plus any spin–orbit shift from r²SCAN in VASP, lined up by the atoms' potentials in each slab's middle, and followed to the interface along any field there.", "check_against_measurements": {"summary": "The valence offsets were compared with published measurements on 103 pairs, whatever face was measured, and the conduction offsets on 40, many of them derived from measured gaps. They were 0.91 and 0.93 eV off (root mean square). Half of the valence offsets were within 0.38 eV, but 19 missed by over 1 eV, and the worst by 3.9 eV. Sorted afterwards, those with a face that is said to be made neutral by a partly filled plane, or with a warning of a field, did no better than predicting no change, and those with a gap of over 6 eV were about 1.2 eV off. The work and the dipole are unchecked. About a fifth of the library was added after this comparison: most of its magnets, ordered alloys and semimetals, every crystal of over 24 atoms, and those with Pr, Nd or a noble gas.", "properties": {"valence offset": {"bar": "missed, with a mean error in a change of 0.92 eV, against a bar of 0.35 and 1.76 for predicting no change", "least_change_taken_as_resolved": "0.95 eV"}, "conduction offset": {"bar": "missed, with a mean error in a change of 0.70 eV, against a bar of 0.35 and 1.42 for predicting no change", "least_change_taken_as_resolved": "0.95 eV"}}}, "warnings": ["Only those faces of La₂O₃ that have small cells were tried, so it may have one of lower energy.", "Nothing tests how far the two crystals would react in time, or whether this interface could be grown. Other faces, endings or oxygen contents can give very different values."], "substrate": {"formula": "Pb2O3", "space_group": "P2_1/c", "lattice_lengths_A": [7.562, 5.659, 7.824], "face": "(100)", "cells_in_the_ending": 1, "outer_planes_before_relaxing": "Pb₂O₂, O₂ at 1.4 Å, Pb₂O₂ at 2.2 Å", "on_the_relaxed_bare_face": "each element's outermost atom lies at a depth of 0.0 Å for Pb and 0.1 Å for O", "hse06_gap_eV": 1.99, "r2scan_rvv10_gap_without_spin_orbit_coupling_eV": 1.41, "spin_orbit_coupling_included": true, "bare_ionisation_energy_eV": 6.08, "bare_electron_affinity_eV": 4.09}, "film": {"formula": "La2O3", "space_group": "Ia-3", "lattice_lengths_A": [11.335, 11.335, 11.335], "face": "(110)", "cells_in_the_ending": 1, "outer_planes_before_relaxing": "LaO₃, La₃O₃ at 0.4 Å, La₃O₄ at 2.2 Å, LaO₂ at 2.5 Å", "on_the_relaxed_bare_face": "each element's outermost atom lies at a depth of 0.0 Å for O and 0.1 Å for La", "note": "The lattice lengths are the unstrained crystal's, and the bare levels the strained film's.", "hse06_gap_eV": 4.91, "r2scan_rvv10_gap_without_spin_orbit_coupling_eV": 3.78, "spin_orbit_coupling_included": true, "bare_ionisation_energy_eV": 5.16, "bare_electron_affinity_eV": 0.25}, "fit": "1 cell of La₂O₃(110) on 2 of Pb₂O₃(100), with [1-11] along [011], in 88.5 Å² and 260 atoms; the film is strained by −0.1% and −2.4% in the plane and +1.3% along its normal", "values": {"valence_offset_eV": -0.85, "conduction_offset_eV": 2.07, "work_of_separation_J_per_m2": 1.34, "shortest_distance_across_A": 2.3, "interface_dipole_eV": -1.76, "alignment": "straddling (type I), with the lower conduction edge in Pb₂O₃ and the higher valence edge in Pb₂O₃"}, "standard_errors": {"work_of_separation_J_per_m2": 0.01, "valence_offset_eV": 0.05, "conduction_offset_eV": 0.05, "interface_dipole_eV": 0.02, "shortest_distance_across_A": 0.02}, "definitions": {"valence_offset_eV": "The film's valence edge less the substrate's.", "conduction_offset_eV": "The film's conduction edge less the substrate's.", "work_of_separation_J_per_m2": "The energy to part the interface into two relaxed slabs, with the film still strained.", "shortest_distance_across_A": "The shortest distance between an atom of the substrate and one of the film.", "interface_dipole_eV": "How far joining raises the film's levels against the substrate's, from where a common vacuum level puts them.", "standard_errors": "Rough allowances for tied endings, a field in a slab, charge in r²SCAN's bands or a semimetal's gap on the k-mesh. They aren't statistical, and leave out the method's own error."}, "search": ["the learned potential PET-MAD, with D3's dispersion, relaxed 32 placings of 2 pairs of endings, and has a work of separation of 1.44 J/m² for this one", "Pb₂O₃ ends, before relaxing and in one cell of its face, in Pb₂O₂, O₂ at 1.4 Å, Pb₂O₂ at 2.2 Å", "La₂O₃ ends, before relaxing and in one cell of its face, in LaO₃, La₃O₃ at 0.4 Å, La₃O₄ at 2.2 Å, LaO₂ at 2.5 Å"], "other_endings": ["in the same DFT with La₂O₃ ending in La₃O₄, LaO₂ at 0.4 Å, LaO₃ at 2.0 Å, La₃O₃ at 2.4 Å, which ranks 0.03 J/m² behind: valence offset −0.75 eV, conduction offset +2.17 eV, dipole −1.80 eV and work of separation 1.31 J/m², with a bare ionisation energy of 5.03 eV for La₂O₃ and La–O nearest across (its joined cell's furthest atom, of Pb, moved 0.59 Å)", "another pair of endings ties with the first, in this ranking or in the potential's alone, so its values could have come first"], "bonding": "shortest distance across 2.30 Å (O–Pb, the film's atom first); contacts within 1.17 times their covalent radii and 0.7 Å of both atoms' shortest: O–Pb 3.4 per nm² at 2.30–2.38 Å, La–O 4.5 per nm² at 2.32–2.46 Å", "structure": {"cell_A": [[5.659, 7.824, 0.0], [-5.659, 7.824, 0.0], [0.0, 0.0, 60.48]], "symbols": "Pb Pb O O O O Pb Pb O O O O Pb Pb O O O O Pb Pb Pb Pb O O O O Pb Pb O O O O Pb Pb O O O O Pb Pb Pb Pb O O O O Pb Pb O O O O Pb Pb O O O O Pb Pb Pb Pb O O O O Pb Pb O O O O Pb Pb O O O O Pb Pb Pb Pb O O O O Pb Pb O O O O Pb Pb O O O O Pb Pb Pb Pb O O O O Pb Pb O O O O Pb Pb O O O O Pb Pb Pb Pb O O O O Pb Pb O O O O Pb Pb O O O O Pb Pb Pb Pb O O O O Pb Pb O O O O Pb Pb O O O O Pb Pb La O O O La La O O O La O La O O La La O O La O La O O O La La O O O La O La O O La La O O La O La O O O La La O O O La O La O O La La O O La O La O O O La La O O O La O La O O La La O O La O La O O O La La O O O La O La O O La La O O La O", "substrate_atoms": 160, "positions_from_the_learned_potential_A": [[4.27, 6.91, 6.94], [-1.44, 10.83, 6.94], [-3.37, 7.8, 7.05], [0.54, 3.89, 7.06], [-0.59, 8.97, 8.15], [3.42, 5.06, 8.15], [1.41, 4.34, 8.84], [-4.23, 8.26, 8.84], [-3.11, 10.21, 9.0], [0.28, 6.3, 9.0], [3.2, 7.55, 10.08], [-0.37, 11.46, 10.08], [-1.44, 13.39, 10.18], [-1.39, 9.48, 10.18], [0.56, 0.9, 10.79], [2.26, 4.81, 10.79], [-2.11, 9.87, 12.12], [-0.72, 13.78, 12.12], [1.36, 2.69, 12.25], [1.47, 6.61, 12.25], [-1.36, 12.1, 13.79], [-1.47, 8.19, 13.79], [2.11, 4.93, 13.92], [0.72, 1.01, 13.92], [-0.52, 13.92, 15.17], [-2.31, 10.01, 15.17], [-4.22, 9.18, 15.88], [1.39, 5.27, 15.88], [2.45, 7.21, 16.03], [0.38, 3.3, 16.03], [3.21, 4.62, 16.96], [-0.38, 8.54, 16.96], [-1.44, 10.48, 17.12], [4.27, 6.57, 17.12], [0.52, 5.74, 17.83], [-3.35, 9.65, 17.83], [3.55, 6.91, 19.08], [-0.72, 10.82, 19.08], [1.36, 7.56, 19.21], [1.47, 3.65, 19.21], [-1.36, 9.14, 20.75], [-1.47, 13.06, 20.75], [-3.55, 9.79, 20.88], [0.72, 5.88, 20.88], [-0.52, 10.96, 22.12], [3.35, 7.05, 22.12], [1.44, 6.22, 22.84], [1.39, 2.31, 22.84], [2.45, 4.26, 22.99], [-5.28, 8.17, 22.99], [-2.45, 9.49, 23.92], [-0.38, 13.4, 23.92], [4.22, 7.52, 24.08], [-1.39, 11.44, 24.08], [0.52, 2.78, 24.79], [2.31, 6.69, 24.79], [-2.11, 11.78, 26.04], [-0.72, 7.86, 26.04], [1.36, 4.6, 26.16], [-4.19, 8.51, 26.16], [4.3, 6.18, 27.71], [-1.47, 10.1, 27.71], [2.11, 6.83, 27.84], [0.72, 2.92, 27.84], [-0.47, 7.99, 29.13], [-2.31, 11.9, 29.13], [1.43, 3.26, 29.78], [1.43, 7.15, 29.8], [-3.24, 9.11, 30.01], [0.38, 5.2, 29.97], [3.23, 6.51, 30.92], [-0.35, 10.41, 30.91], [-1.43, 12.35, 31.08], [-1.37, 8.43, 31.03], [0.57, 7.63, 31.8], [2.31, 3.74, 31.77], [-2.15, 8.76, 32.91], [-0.65, 12.6, 33.02], [1.45, 2.03, 33.01], [1.36, 6.01, 33.12], [-1.39, 6.91, 6.94], [-1.44, 3.0, 6.94], [2.29, 7.8, 7.05], [0.54, 11.71, 7.06], [-0.59, 1.15, 8.15], [-2.24, 5.06, 8.15], [1.41, 12.17, 8.84], [1.42, 8.26, 8.84], [2.55, 10.21, 9.0], [0.28, 14.12, 9.0], [-2.46, 7.55, 10.08], [-0.37, 3.63, 10.08], [-1.44, 5.57, 10.18], [4.27, 9.48, 10.18], [0.56, 8.72, 10.79], [-3.39, 4.81, 10.79], [3.55, 9.87, 12.12], [-0.72, 5.96, 12.12], [1.36, 10.52, 12.25], [-4.19, 6.61, 12.25], [-1.36, 4.28, 13.79], [4.19, 8.19, 13.79], [-3.55, 4.93, 13.92], [0.72, 8.84, 13.92], [-0.52, 6.1, 15.17], [3.35, 10.01, 15.17], [1.44, 9.18, 15.88], [1.39, 13.09, 15.88], [-3.21, 7.21, 16.03], [0.38, 11.13, 16.03], [-2.45, 4.62, 16.96], [-0.38, 0.71, 16.96], [-1.44, 2.66, 17.12], [-1.39, 6.57, 17.12], [0.52, 13.56, 17.83], [2.31, 9.65, 17.83], [-2.11, 6.91, 19.08], [-0.72, 3.0, 19.08], [-4.3, 7.56, 19.21], [1.47, 11.47, 19.21], [4.3, 9.14, 20.75], [-1.47, 5.23, 20.75], [2.11, 9.79, 20.88], [0.72, 13.7, 20.88], [-0.52, 3.14, 22.12], [-2.31, 7.05, 22.12], [-4.22, 6.22, 22.84], [1.39, 10.13, 22.84], [2.45, 12.08, 22.99], [0.38, 8.17, 22.99], [3.21, 9.49, 23.92], [-0.38, 5.58, 23.92], [-1.44, 7.52, 24.08], [-1.39, 3.61, 24.08], [0.52, 10.6, 24.79], [-3.35, 6.69, 24.79], [-2.11, 3.95, 26.04], [4.94, 7.86, 26.04], [1.36, 12.42, 26.16], [1.47, 8.51, 26.16], [-1.36, 6.18, 27.71], [-1.47, 2.27, 27.71], [-3.55, 6.83, 27.84], [0.72, 10.74, 27.84], [5.16, 8.0, 29.18], [-2.32, 4.04, 29.17], [1.43, 11.06, 29.81], [-4.27, 7.17, 29.8], [2.46, 9.11, 29.98], [0.4, 13.02, 30.02], [-2.46, 6.5, 30.86], [-0.33, 2.6, 31.02], [-1.44, 4.56, 31.08], [4.23, 8.48, 31.12], [-5.18, 7.66, 31.85], [2.33, 11.51, 31.84], [3.42, 8.82, 33.05], [-0.68, 5.06, 32.95], [1.52, 9.99, 33.21], [1.19, 13.91, 33.25], [1.41, 10.34, 53.54], [0.4, 0.94, 53.45], [-0.3, 4.69, 53.44], [2.7, 8.4, 53.37], [1.06, 6.68, 53.28], [-4.51, 6.69, 53.31], [2.62, 5.07, 53.01], [-0.18, 8.86, 53.09], [0.34, 12.37, 53.26], [1.33, 3.05, 53.09], [-2.87, 6.66, 51.75], [4.23, 8.8, 51.72], [2.62, 10.74, 51.62], [-2.64, 10.43, 51.46], [-1.39, 12.48, 51.47], [-1.42, 4.73, 51.38], [-0.17, 14.6, 51.38], [0.18, 6.54, 51.12], [-1.39, 8.47, 51.12], [0.05, 2.84, 51.11], [-4.25, 6.47, 49.57], [2.73, 4.91, 49.53], [3.16, 8.52, 49.53], [0.07, 12.24, 49.44], [1.76, 10.58, 49.35], [1.72, 2.78, 49.36], [0.06, 8.94, 49.25], [-2.56, 4.84, 49.2], [-2.96, 8.43, 49.19], [1.45, 6.87, 49.12], [0.05, 2.71, 47.65], [-1.38, 12.74, 47.59], [0.22, 14.65, 47.56], [-0.22, 6.52, 47.43], [4.26, 8.62, 47.35], [-1.4, 8.63, 47.35], [-2.58, 10.73, 47.27], [2.65, 10.42, 47.13], [-1.42, 4.51, 47.1], [2.81, 6.71, 47.04], [1.44, 2.55, 45.56], [0.15, 8.82, 45.48], [-0.27, 12.43, 45.46], [-2.85, 8.32, 45.41], [-4.56, 6.66, 45.32], [1.13, 6.66, 45.32], [-2.85, 5.0, 45.23], [-0.27, 0.91, 45.17], [0.15, 4.51, 45.16], [1.43, 10.78, 45.07], [2.81, 6.63, 43.59], [-1.43, 8.82, 43.53], [-3.01, 10.74, 43.51], [3.08, 10.43, 43.37], [-1.4, 4.71, 43.29], [-1.4, 12.54, 43.29], [-0.22, 6.81, 43.21], [0.21, 14.33, 43.07], [4.29, 8.43, 43.04], [0.05, 10.62, 42.98], [1.43, 6.47, 41.5], [-2.94, 4.91, 41.42], [-2.54, 8.51, 41.4], [0.05, 4.42, 41.35], [1.77, 2.76, 41.26], [1.73, 10.59, 41.26], [0.06, 1.1, 41.17], [3.13, 4.81, 41.11], [2.71, 8.42, 41.1], [-4.23, 6.87, 41.01], [0.05, 10.56, 39.59], [-1.38, 4.93, 39.46], [0.19, 6.86, 39.54], [-0.23, 14.32, 39.34], [-1.41, 8.64, 39.22], [4.27, 8.62, 39.2], [3.09, 10.73, 39.17], [-3.02, 10.44, 39.07], [-1.42, 12.33, 38.99], [-2.86, 6.73, 38.98], [1.48, 10.39, 37.42], [0.16, 0.96, 37.4], [-0.27, 4.65, 37.39], [2.84, 8.35, 37.31], [1.13, 6.68, 37.27], [-4.51, 6.66, 37.15], [2.82, 5.03, 37.13], [-0.21, 8.76, 37.16], [0.1, 12.29, 37.02], [1.4, 2.93, 36.95], [-2.68, 6.68, 35.75], [4.25, 8.8, 35.35], [2.6, 10.74, 35.35], [-2.51, 10.4, 35.44], [-1.43, 12.47, 35.25], [-1.41, 4.69, 35.18], [-0.23, 14.58, 35.14], [0.31, 6.63, 35.12], [-1.34, 8.38, 35.05], [-0.03, 2.79, 35.11]], "relaxed_positions_A": [[4.27, 6.91, 6.94], [-1.44, 10.83, 6.94], [-3.37, 7.8, 7.05], [0.54, 3.89, 7.06], [-0.59, 8.97, 8.15], [3.42, 5.06, 8.15], [1.41, 4.34, 8.84], [-4.23, 8.26, 8.84], [-3.11, 10.21, 9.0], [0.28, 6.3, 9.0], [3.2, 7.55, 10.08], [-0.37, 11.46, 10.08], [-1.44, 13.39, 10.18], [-1.39, 9.48, 10.18], [0.56, 0.9, 10.79], [2.26, 4.81, 10.79], [-2.11, 9.87, 12.12], [-0.72, 13.78, 12.12], [1.36, 2.69, 12.25], [1.47, 6.61, 12.25], [-1.36, 12.1, 13.79], [-1.47, 8.19, 13.79], [2.11, 4.93, 13.92], [0.72, 1.01, 13.92], [-0.52, 13.92, 15.17], [-2.31, 10.01, 15.17], [-4.22, 9.18, 15.88], [1.39, 5.27, 15.88], [2.45, 7.21, 16.03], [0.38, 3.3, 16.03], [3.21, 4.62, 16.96], [-0.38, 8.54, 16.96], [-1.44, 10.48, 17.12], [4.27, 6.57, 17.12], [0.52, 5.74, 17.83], [-3.35, 9.65, 17.83], [3.55, 6.91, 19.08], [-0.72, 10.82, 19.08], [1.36, 7.56, 19.21], [1.47, 3.65, 19.21], [-1.36, 9.14, 20.75], [-1.47, 13.06, 20.75], [-3.55, 9.79, 20.88], [0.72, 5.88, 20.88], [-0.52, 10.96, 22.12], [3.35, 7.05, 22.12], [1.44, 6.22, 22.84], [1.39, 2.31, 22.84], [2.45, 4.26, 22.99], [-5.28, 8.17, 22.99], [-2.45, 9.49, 23.92], [-0.38, 13.4, 23.92], [4.22, 7.52, 24.08], [-1.39, 11.44, 24.08], [0.52, 2.78, 24.79], [2.31, 6.69, 24.79], [-2.11, 11.78, 26.04], [-0.72, 7.86, 26.04], [1.36, 4.6, 26.16], [-4.19, 8.51, 26.16], [4.3, 6.18, 27.71], [-1.47, 10.1, 27.71], [2.11, 6.83, 27.84], [0.72, 2.92, 27.84], [-0.47, 8.0, 29.07], [-2.32, 11.92, 29.1], [1.44, 3.25, 29.79], [1.43, 7.15, 29.79], [-3.22, 9.11, 29.91], [0.38, 5.19, 29.91], [3.24, 6.53, 30.88], [-0.38, 10.42, 30.83], [-1.42, 12.37, 31.04], [-1.37, 8.45, 30.98], [0.56, 7.63, 31.74], [2.31, 3.76, 31.75], [-2.15, 8.75, 32.85], [-0.62, 12.6, 32.96], [1.51, 2.13, 33.13], [1.35, 6.05, 33.1], [-1.39, 6.91, 6.94], [-1.44, 3.0, 6.94], [2.29, 7.8, 7.05], [0.54, 11.71, 7.06], [-0.59, 1.15, 8.15], [-2.24, 5.06, 8.15], [1.41, 12.17, 8.84], [1.42, 8.26, 8.84], [2.55, 10.21, 9.0], [0.28, 14.12, 9.0], [-2.46, 7.55, 10.08], [-0.37, 3.63, 10.08], [-1.44, 5.57, 10.18], [4.27, 9.48, 10.18], [0.56, 8.72, 10.79], [-3.39, 4.81, 10.79], [3.55, 9.87, 12.12], [-0.72, 5.96, 12.12], [1.36, 10.52, 12.25], [-4.19, 6.61, 12.25], [-1.36, 4.28, 13.79], [4.19, 8.19, 13.79], [-3.55, 4.93, 13.92], [0.72, 8.84, 13.92], [-0.52, 6.1, 15.17], [3.35, 10.01, 15.17], [1.44, 9.18, 15.88], [1.39, 13.09, 15.88], [-3.21, 7.21, 16.03], [0.38, 11.13, 16.03], [-2.45, 4.62, 16.96], [-0.38, 0.71, 16.96], [-1.44, 2.66, 17.12], [-1.39, 6.57, 17.12], [0.52, 13.56, 17.83], [2.31, 9.65, 17.83], [-2.11, 6.91, 19.08], [-0.72, 3.0, 19.08], [-4.3, 7.56, 19.21], [1.47, 11.47, 19.21], [4.3, 9.14, 20.75], [-1.47, 5.23, 20.75], [2.11, 9.79, 20.88], [0.72, 13.7, 20.88], [-0.52, 3.14, 22.12], [-2.31, 7.05, 22.12], [-4.22, 6.22, 22.84], [1.39, 10.13, 22.84], [2.45, 12.08, 22.99], [0.38, 8.17, 22.99], [3.21, 9.49, 23.92], [-0.38, 5.58, 23.92], [-1.44, 7.52, 24.08], [-1.39, 3.61, 24.08], [0.52, 10.6, 24.79], [-3.35, 6.69, 24.79], [-2.11, 3.95, 26.04], [4.94, 7.86, 26.04], [1.36, 12.42, 26.16], [1.47, 8.51, 26.16], [-1.36, 6.18, 27.71], [-1.47, 2.27, 27.71], [-3.55, 6.83, 27.84], [0.72, 10.74, 27.84], [5.13, 8.01, 29.13], [-2.31, 4.05, 29.11], [1.44, 11.06, 29.8], [-4.29, 7.18, 29.79], [2.47, 9.11, 29.92], [0.39, 13.02, 29.94], [-2.44, 6.52, 30.77], [-0.36, 2.62, 30.95], [-1.44, 4.58, 31.04], [4.23, 8.51, 31.1], [-5.18, 7.66, 31.78], [2.34, 11.51, 31.78], [3.39, 8.81, 33.03], [-0.66, 5.08, 32.89], [1.54, 10.05, 33.24], [1.18, 13.97, 33.27], [1.4, 10.38, 53.52], [0.39, 0.99, 53.44], [-0.31, 4.73, 53.42], [2.68, 8.44, 53.35], [1.05, 6.73, 53.26], [-4.53, 6.73, 53.29], [2.61, 5.12, 52.99], [-0.19, 8.91, 53.08], [0.33, 12.41, 53.24], [1.32, 3.1, 53.08], [-2.88, 6.7, 51.74], [4.22, 8.84, 51.7], [2.61, 10.78, 51.6], [-2.65, 10.47, 51.44], [-1.4, 12.52, 51.45], [-1.43, 4.78, 51.36], [-0.18, 14.65, 51.37], [0.17, 6.59, 51.1], [-1.4, 8.52, 51.1], [0.04, 2.88, 51.09], [-4.26, 6.52, 49.55], [2.72, 4.96, 49.51], [3.15, 8.56, 49.52], [0.06, 12.29, 49.42], [1.75, 10.62, 49.33], [1.71, 2.82, 49.34], [0.05, 8.98, 49.23], [-2.57, 4.89, 49.18], [-2.97, 8.47, 49.17], [1.44, 6.91, 49.11], [0.04, 2.75, 47.63], [-1.39, 12.78, 47.58], [0.2, 14.69, 47.55], [-0.24, 6.57, 47.41], [4.25, 8.67, 47.33], [-1.41, 8.67, 47.33], [-2.59, 10.77, 47.25], [2.63, 10.46, 47.11], [-1.43, 4.55, 47.08], [2.8, 6.76, 47.02], [1.42, 2.6, 45.54], [0.13, 8.87, 45.46], [-0.28, 12.47, 45.44], [-2.87, 8.37, 45.39], [-4.57, 6.7, 45.3], [1.12, 6.71, 45.3], [-2.86, 5.05, 45.21], [-0.28, 0.95, 45.16], [0.13, 4.56, 45.14], [1.42, 10.82, 45.05], [2.8, 6.67, 43.58], [-1.44, 8.87, 43.52], [-3.02, 10.79, 43.49], [3.06, 10.48, 43.35], [-1.41, 4.75, 43.27], [-1.41, 12.58, 43.27], [-0.23, 6.86, 43.19], [0.2, 14.37, 43.05], [4.28, 8.47, 43.02], [0.04, 10.66, 42.96], [1.42, 6.51, 41.49], [-2.95, 4.96, 41.4], [-2.55, 8.56, 41.38], [0.04, 4.46, 41.33], [1.75, 2.81, 41.24], [1.71, 10.63, 41.24], [0.04, 1.14, 41.15], [3.12, 4.86, 41.1], [2.7, 8.47, 41.08], [-4.25, 6.91, 40.99], [0.04, 10.62, 39.51], [-1.39, 4.98, 39.45], [0.19, 6.89, 39.45], [-0.24, 14.38, 39.28], [-1.42, 8.68, 39.22], [4.26, 8.67, 39.2], [3.08, 10.78, 39.12], [-3.03, 10.48, 39.0], [-1.45, 12.38, 38.96], [-2.87, 6.77, 38.93], [1.45, 10.44, 37.4], [0.13, 1.0, 37.32], [-0.3, 4.71, 37.3], [2.81, 8.41, 37.24], [1.09, 6.74, 37.22], [-4.53, 6.7, 37.15], [2.79, 5.07, 37.04], [-0.25, 8.83, 37.08], [0.08, 12.35, 36.94], [1.37, 3.0, 36.92], [-2.72, 6.74, 35.66], [4.25, 8.84, 35.34], [2.58, 10.8, 35.24], [-2.66, 10.48, 35.2], [-1.44, 12.52, 35.2], [-1.42, 4.74, 35.12], [-0.22, 14.63, 35.04], [0.27, 6.71, 35.02], [-1.38, 8.43, 35.01], [-0.06, 2.84, 35.05]], "largest_force_eV_per_A": 0.05}, "run_times": ["structure search with the learned potential PET-MAD and D3 (260 atoms): 643 s on 16 vCPUs (AMD EPYC).", "r²SCAN+rVV10 potentials and edges of a bulk crystal in our DFT code, 2 runs (20 to 40 atoms): 14 to 25 s each on 16 vCPUs (AMD EPYC, Intel Xeon).", "HSE06 band edges of a bulk crystal in our DFT code, 2 runs (20 to 40 atoms): 13 to 18 s each on 60 vCPUs (AMD EPYC).", "r²SCAN+rVV10 relaxation of a slab in our DFT code, 5 runs (100 to 260 atoms): 89 to 1,807 s each on 16 vCPUs (AMD EPYC, Intel Xeon).", "r²SCAN+rVV10 single point of a slab in our DFT code, 5 runs (100 to 260 atoms): 33 to 262 s each on 16 vCPUs (AMD EPYC, Intel Xeon)."]}